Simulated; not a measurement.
{"material": "Pm-3m YB₆(110) on Ima2 Sr₂In₂O₅(100)", "family": "metals on semiconductors and insulators", "design": {"substrate": "Sr2In2O5", "film": "YB6", "fit": 1}, "method": "One abrupt interface between two stoichiometric slabs in vacuum, at 0 K, with the film strained to the substrate. Indices are on the axes of each space group's standard setting. Each crystal was relaxed beforehand in r²SCAN+rVV10 in VASP. The learned potential PET-MAD ranked its faces and endings, and with D3 chose the arrangement, and but for magnetic metals and some other magnets set the film's thinning and inner displacements and each slab's far face, which DFT holds as they are. r²SCAN+rVV10 in our DFT code (PAW, 480 eV, dipole correction) relaxed up to 6 Å on each side of the interface, and the same atoms of each slab alone, for up to three pairs of endings. The values are those of the pair with the highest work of separation less the cost of its two cuts, which is the potential's less what the bare slabs gain in DFT. That pair's bare substrate is then looked up in a table, made once beforehand, of the slabs that this library's calculations relaxed for the same cut of that face. The lowest in the same cell and on the same k-mesh is taken, unless one on another mesh, or in a smaller cell that tiles this one, is clearly lower. Any with more paired anions is passed over. The table's slab is run as it stands, in this cell and on this k-mesh, and here it's 0.40 J/m² lower than the search's own. So the work of separation, the substrate's bare levels and the dipole are that slab's. The bare film is the search's own, and may not be its lowest. The field that carries the joined cell's band edges to the interface is still fitted with the search's own slab. Band edges are those of the unstrained bulk crystals in HSE06, plus any spin–orbit shift, lined up by the atoms' potentials in each slab's middle, and followed to the interface along any field there. The spin–orbit shifts of Sr₂In₂O₅ are from r²SCAN in VASP. For Sr₂In₂O₅, VASP's first run ended with a residual of over 0.02 in its density, so the shifts are a second's, which left the kinetic energy's density unmixed.", "check_against_measurements": {"summary": "The barriers were compared with published measurements on 249 pairs, whatever face was measured and with a pair's two barriers related by its measured gap, and were 0.45 eV off for electrons and 0.53 for holes (root mean square), with the largest misses on wide gaps. Their differences between two substrates under one metal beat predicting none, though for electrons only narrowly without the gaps of over 5 eV, but those between two metals on one substrate didn't: they were 0.44 eV off against 0.38, though 70% of those measured at 0.2 eV or more had the right sign. The works were compared with those of 62 pairs, mostly from liquid drops on ceramics or glass and then raised by 28% (the median by which the solid metals' calculated surface energies exceed their liquids' measured surface tensions), and were 0.76 J/m² too high on average, most of all on nitrides, SiC and diamond, and their differences were worse than predicting none (1.04 against 0.54 J/m²). The dipole is unchecked. Where two metals' barriers were calculated to differ by 0.65 eV or more, the measured difference was typically a third of that, so a ranking of metals is the calculation's, and may not hold in real contacts. The 25 electron barriers that were calculated at 0.6 eV or less, with 1.5 eV or more for holes, were 0.5 eV too low on average. About a fifth of the library was added after this comparison: most of its magnets, ordered alloys and semimetals, every crystal of over 24 atoms, and those with Pr, Nd or a noble gas. Eleven electron barriers with those metals, seven of them Cr's, were then 0.77 eV off, or 0.43 without Cr on BN, which was 2.2 eV too low. Three more were stopped unfinished.", "properties": {"electron barrier": {"bar": "missed, with an error in a change of substrate of 0.63 eV, against a bar of 0.40 and 1.31 for predicting no change", "least_change_taken_as_resolved": "0.65 eV"}, "hole barrier": {"bar": "missed, with an error in a change of substrate of 0.80 eV, against a bar of 0.40 and 1.71 for predicting no change", "least_change_taken_as_resolved": "0.8 eV"}}, "failed": {"a barrier's change between two metals on one substrate": "an error of 0.44 eV, against a bar of 0.40 and 0.38 for predicting no change", "work of separation": "an error in a change of 1.04 J/m², against a bar of 0.45 and 0.54 for predicting no change"}}, "known_limit": "Against measurements of liquid metals on crystals with a gap, this method's works of separation did worse than predicting no change. They are those of ideal, clean faces, and can be many times the measured ones, above all on diamond, SiC and nitrides. Our DFT code often warns that a k-mesh, which is shifted off Γ, lacks the crystal's symmetry. For 107 bulk crystals with that warning, the HSE06 gaps were within 0.1 eV of VASP's. Its effect on the slabs is untested.", "warnings": ["Nothing tests how far the two crystals would react in time, or whether this interface could be grown. Other faces, endings or oxygen contents can give very different values."], "caution": "Some of these results are doubtful; see the notes after them.", "substrate": {"formula": "Sr2In2O5", "space_group": "Ima2", "lattice_lengths_A": [15.853, 6.059, 5.819], "face": "(100)", "cells_in_the_ending": 1, "outer_planes_before_relaxing": "InO, O₂ at 1.8 Å, Sr₂ at 2.3 Å (the cut goes through a plane of In₂O₂, and leaves it partly filled, with InO)", "on_the_relaxed_bare_face": "each element's outermost atom lies at a depth of 0.0 Å for Sr, 0.4 Å for O and 1.5 Å for In", "hse06_gap_eV": 2.3, "r2scan_rvv10_gap_without_spin_orbit_coupling_eV": 1.4, "spin_orbit_coupling_included": true, "bare_ionisation_energy_eV": 4.33, "bare_electron_affinity_eV": 2.03}, "film": {"formula": "YB6", "space_group": "Pm-3m", "lattice_lengths_A": [4.086, 4.086, 4.086], "face": "(110)", "cells_in_the_ending": 1, "outer_planes_before_relaxing": "B₂, B₂ at 1.1 Å, YB₂ at 2.0 Å, B₂ at 2.9 Å", "on_the_relaxed_bare_face": "each element's outermost atom lies at a depth of 0.0 Å for B and 1.6 Å for Y", "note": "The lattice lengths are the unstrained crystal's, and the bare levels the strained film's.", "bare_work_function_eV": 5.57}, "fit": "3 cells of YB₆(110) on 2 of Sr₂In₂O₅(100), with [1-10] along [001], in 70.5 Å² and 192 atoms; the film is strained by +0.7% and −1.1% in the plane and −0.2% along its normal", "values": {"electron_barrier_eV": 0.82, "hole_barrier_eV": 1.48, "work_of_separation_J_per_m2": 1.85, "shortest_distance_across_A": 1.35, "interface_dipole_eV": 2.72}, "standard_errors": {"electron_barrier_eV": 0.1, "hole_barrier_eV": 0.1, "interface_dipole_eV": 0.1}, "definitions": {"electron_barrier_eV": "The substrate's conduction edge less the Fermi level.", "hole_barrier_eV": "The Fermi level less the substrate's valence edge.", "work_of_separation_J_per_m2": "The energy to part the interface into two relaxed slabs, with the film still strained.", "shortest_distance_across_A": "The shortest distance between an atom of the substrate and one of the film.", "interface_dipole_eV": "How far joining raises the film's levels against the substrate's, from where a common vacuum level puts them.", "standard_errors": "Rough allowances for tied endings, a field in a slab, charge in r²SCAN's bands or a semimetal's gap on the k-mesh. They aren't statistical, and leave out the method's own error."}, "search": ["the learned potential PET-MAD, with D3's dispersion, relaxed 32 placings of 2 pairs of endings, and has a work of separation of 2.37 J/m² for this one, against its own bare slabs", "Sr₂In₂O₅ ends, before relaxing and in one cell of its face, in InO, O₂ at 1.8 Å, Sr₂ at 2.3 Å (the cut goes through a plane of In₂O₂, and leaves it partly filled, with InO)", "YB₆ ends, before relaxing and in one cell of its face, in B₂, B₂ at 1.1 Å, YB₂ at 2.0 Å, B₂ at 2.9 Å"], "other_endings": ["with YB₆ ending in YB₂, B₂ at 0.9 Å, B₂ at 2.0 Å, YB₂ at 2.9 Å, the search's own cells rank 0.16 J/m² behind in the same DFT, and that pair was taken no further"], "bonding": "shortest distance across 1.35 Å (B–O, the film's atom first); contacts within 1.17 times their covalent radii and 0.7 Å of both atoms' shortest: B–O 4.3 per nm² at 1.35–1.38 Å, B–In 4.3 per nm² at 2.30–2.59 Å", "structure": {"cell_A": [[5.819, 0.0, 0.0], [0.0, 12.118, 0.0], [0.0, 0.0, 50.4]], "symbols": "In O O O Sr Sr O O In In O O Sr Sr O O In In O O O O Sr Sr O O In In O O Sr Sr O O In In O O O O Sr Sr O O In In O O Sr Sr O O In O In O O O Sr Sr O O In In O O Sr Sr O O In In O O O O Sr Sr O O In In O O Sr Sr O O In In O O O O Sr Sr O O In In O O Sr Sr O O In O Y B B B B B B Y B B B B B B Y B B B B B B Y B B B B B B Y B B B B B B Y B B B B B B Y B B B B B B Y B B B B B B Y B B B B B B Y B B B B B B Y B B B B B B Y B B B B B B", "substrate_atoms": 108, "positions_from_the_learned_potential_A": [[2.84, 5.62, 7.79], [2.9, 3.75, 7.46], [2.64, 0.56, 9.47], [5.49, 2.57, 9.67], [0.0, 0.28, 10.15], [3.04, 2.96, 9.85], [1.44, 4.58, 11.48], [4.34, 4.66, 11.49], [2.86, 0.04, 11.82], [5.77, 3.07, 11.68], [1.4, 1.53, 12.03], [4.33, 1.49, 12.11], [0.03, 5.91, 13.44], [2.94, 3.17, 13.44], [2.61, 5.58, 13.94], [5.52, 3.51, 13.94], [0.19, 2.65, 15.71], [3.1, 0.38, 15.71], [2.28, 2.32, 15.71], [5.19, 0.71, 15.71], [5.52, 3.51, 17.48], [2.61, 5.58, 17.48], [2.94, 3.17, 17.97], [0.03, 5.91, 17.97], [4.34, 1.48, 19.4], [1.43, 1.55, 19.4], [5.77, 3.03, 19.67], [2.86, 0.0, 19.67], [4.34, 4.58, 19.94], [1.43, 4.51, 19.94], [2.94, 2.89, 21.37], [0.03, 0.14, 21.37], [5.52, 2.55, 21.86], [2.61, 0.48, 21.86], [3.1, 5.68, 23.63], [0.19, 3.41, 23.63], [5.19, 5.35, 23.63], [2.28, 3.74, 23.63], [2.61, 0.48, 25.41], [5.52, 2.55, 25.41], [0.03, 0.1, 25.92], [2.88, 2.86, 25.87], [1.27, 4.62, 27.49], [4.18, 4.39, 27.37], [2.87, 0.04, 27.63], [5.75, 3.02, 27.48], [1.51, 1.68, 27.83], [4.42, 1.48, 28.12], [0.3, 6.45, 29.49], [2.9, 3.25, 29.3], [2.64, 5.6, 29.72], [4.76, 4.22, 31.09], [3.05, 0.57, 31.48], [1.57, 2.29, 31.27], [2.84, 11.68, 7.79], [2.9, 9.81, 7.46], [2.64, 6.62, 9.47], [5.49, 8.63, 9.67], [0.0, 6.33, 10.15], [3.04, 9.02, 9.85], [1.44, 10.64, 11.48], [4.34, 10.72, 11.49], [2.86, 6.1, 11.82], [5.77, 9.13, 11.68], [1.4, 7.59, 12.03], [4.33, 7.55, 12.11], [0.03, 11.97, 13.44], [2.94, 9.23, 13.44], [2.61, 11.64, 13.94], [5.52, 9.57, 13.94], [0.19, 8.71, 15.71], [3.1, 6.44, 15.71], [2.28, 8.38, 15.71], [5.19, 6.77, 15.71], [5.52, 9.57, 17.48], [2.61, 11.64, 17.48], [2.94, 9.23, 17.97], [0.03, 11.97, 17.97], [4.34, 7.54, 19.4], [1.43, 7.61, 19.4], [5.77, 9.09, 19.67], [2.86, 6.06, 19.67], [4.34, 10.64, 19.94], [1.43, 10.57, 19.94], [2.94, 8.94, 21.37], [0.03, 6.2, 21.37], [5.52, 8.61, 21.86], [2.61, 6.54, 21.86], [3.1, 11.74, 23.63], [0.19, 9.47, 23.63], [5.19, 11.41, 23.63], [2.28, 9.8, 23.63], [2.61, 6.54, 25.41], [5.52, 8.61, 25.41], [0.01, 6.25, 25.94], [2.9, 8.97, 25.94], [1.37, 10.68, 27.35], [4.27, 10.68, 27.2], [2.88, 6.05, 27.57], [5.74, 9.14, 27.6], [1.54, 7.72, 27.8], [4.44, 7.41, 27.79], [0.06, 11.8, 29.46], [2.94, 9.2, 29.45], [2.57, 11.65, 29.8], [5.4, 9.46, 29.64], [3.52, 6.35, 31.36], [1.66, 7.61, 31.2], [2.93, 9.7, 42.66], [0.03, 0.86, 42.94], [0.03, 10.46, 42.94], [4.93, 11.71, 42.37], [0.95, 11.71, 42.37], [3.83, 11.72, 41.12], [2.04, 11.72, 41.12], [0.06, 9.69, 40.31], [2.94, 0.81, 40.21], [2.94, 10.5, 40.21], [2.06, 11.72, 39.37], [3.82, 11.71, 39.37], [0.9, 11.72, 38.24], [4.98, 11.71, 38.24], [2.91, 9.68, 37.29], [0.03, 0.81, 37.37], [0.03, 10.5, 37.39], [4.97, 11.69, 36.52], [0.89, 11.71, 36.51], [3.79, 11.68, 35.42], [2.07, 11.71, 35.41], [5.69, 9.7, 34.34], [2.97, 0.8, 34.56], [2.92, 10.49, 34.52], [2.04, 11.72, 33.63], [3.8, 11.68, 33.67], [0.7, 11.84, 32.75], [5.02, 11.94, 32.58], [2.93, 1.62, 42.66], [0.03, 4.89, 42.94], [0.03, 2.38, 42.94], [4.93, 3.64, 42.37], [0.95, 3.64, 42.37], [3.83, 3.64, 41.12], [2.04, 3.64, 41.12], [0.06, 1.61, 40.31], [2.94, 4.85, 40.21], [2.94, 2.42, 40.21], [2.06, 3.64, 39.37], [3.82, 3.64, 39.37], [0.9, 3.64, 38.24], [4.98, 3.64, 38.24], [3.01, 1.64, 37.29], [0.05, 4.85, 37.38], [0.03, 2.43, 37.36], [4.98, 3.66, 36.5], [0.93, 3.64, 36.48], [3.85, 3.67, 35.32], [2.09, 3.63, 35.29], [5.73, 1.52, 34.62], [2.94, 4.83, 34.37], [3.03, 2.41, 34.48], [2.11, 3.55, 33.53], [3.95, 3.61, 33.56], [1.04, 3.04, 32.27], [5.14, 3.62, 32.22], [2.93, 5.66, 42.66], [0.03, 8.93, 42.94], [0.03, 6.42, 42.94], [4.93, 7.67, 42.37], [0.95, 7.68, 42.37], [3.83, 7.68, 41.12], [2.04, 7.68, 41.12], [0.06, 5.65, 40.31], [2.94, 8.89, 40.21], [2.94, 6.46, 40.21], [2.06, 7.68, 39.37], [3.82, 7.67, 39.37], [0.9, 7.68, 38.24], [4.98, 7.67, 38.24], [2.91, 5.66, 37.27], [0.02, 8.89, 37.38], [0.03, 6.46, 37.4], [4.96, 7.67, 36.53], [0.89, 7.68, 36.52], [3.78, 7.65, 35.41], [2.05, 7.66, 35.4], [5.81, 5.78, 34.68], [2.93, 8.88, 34.51], [2.9, 6.46, 34.47], [2.01, 7.71, 33.68], [3.86, 7.68, 33.67], [0.92, 7.63, 32.36], [5.09, 7.47, 32.57]], "relaxed_positions_A": [[2.84, 5.62, 7.79], [2.9, 3.75, 7.46], [2.64, 0.56, 9.47], [5.49, 2.57, 9.67], [0.0, 0.28, 10.15], [3.04, 2.96, 9.85], [1.44, 4.58, 11.48], [4.34, 4.66, 11.49], [2.86, 0.04, 11.82], [5.77, 3.07, 11.68], [1.4, 1.53, 12.03], [4.33, 1.49, 12.11], [0.03, 5.91, 13.44], [2.94, 3.17, 13.44], [2.61, 5.58, 13.94], [5.52, 3.51, 13.94], [0.19, 2.65, 15.71], [3.1, 0.38, 15.71], [2.28, 2.32, 15.71], [5.19, 0.71, 15.71], [5.52, 3.51, 17.48], [2.61, 5.58, 17.48], [2.94, 3.17, 17.97], [0.03, 5.91, 17.97], [4.34, 1.48, 19.4], [1.43, 1.55, 19.4], [5.77, 3.03, 19.67], [2.86, 0.0, 19.67], [4.34, 4.58, 19.94], [1.43, 4.51, 19.94], [2.94, 2.89, 21.37], [0.03, 0.14, 21.37], [5.52, 2.55, 21.86], [2.61, 0.48, 21.86], [3.1, 5.68, 23.63], [0.19, 3.41, 23.63], [5.19, 5.35, 23.63], [2.28, 3.74, 23.63], [2.61, 0.48, 25.41], [5.52, 2.55, 25.41], [0.06, 0.1, 25.89], [2.88, 2.87, 25.85], [1.29, 4.61, 27.49], [4.18, 4.37, 27.35], [2.89, 0.04, 27.63], [5.75, 3.02, 27.48], [1.52, 1.68, 27.81], [4.43, 1.49, 28.18], [0.32, 6.54, 29.51], [2.9, 3.26, 29.29], [2.67, 5.62, 29.72], [4.79, 4.22, 31.19], [3.09, 0.62, 31.42], [1.63, 2.26, 31.29], [2.84, 11.68, 7.79], [2.9, 9.81, 7.46], [2.64, 6.62, 9.47], [5.49, 8.63, 9.67], [0.0, 6.33, 10.15], [3.04, 9.02, 9.85], [1.44, 10.64, 11.48], [4.34, 10.72, 11.49], [2.86, 6.1, 11.82], [5.77, 9.13, 11.68], [1.4, 7.59, 12.03], [4.33, 7.55, 12.11], [0.03, 11.97, 13.44], [2.94, 9.23, 13.44], [2.61, 11.64, 13.94], [5.52, 9.57, 13.94], [0.19, 8.71, 15.71], [3.1, 6.44, 15.71], [2.28, 8.38, 15.71], [5.19, 6.77, 15.71], [5.52, 9.57, 17.48], [2.61, 11.64, 17.48], [2.94, 9.23, 17.97], [0.03, 11.97, 17.97], [4.34, 7.54, 19.4], [1.43, 7.61, 19.4], [5.77, 9.09, 19.67], [2.86, 6.06, 19.67], [4.34, 10.64, 19.94], [1.43, 10.57, 19.94], [2.94, 8.94, 21.37], [0.03, 6.2, 21.37], [5.52, 8.61, 21.86], [2.61, 6.54, 21.86], [3.1, 11.74, 23.63], [0.19, 9.47, 23.63], [5.19, 11.41, 23.63], [2.28, 9.8, 23.63], [2.61, 6.54, 25.41], [5.52, 8.61, 25.41], [0.02, 6.23, 25.94], [2.93, 8.97, 25.93], [1.4, 10.67, 27.35], [4.32, 10.7, 27.23], [2.9, 6.05, 27.56], [5.76, 9.13, 27.58], [1.58, 7.73, 27.8], [4.47, 7.41, 27.77], [0.06, 11.76, 29.4], [2.97, 9.19, 29.46], [2.56, 11.64, 29.8], [5.44, 9.39, 29.64], [3.56, 6.29, 31.39], [1.7, 7.59, 31.27], [2.92, 9.8, 42.74], [0.03, 0.95, 43.02], [0.02, 10.55, 43.02], [4.93, 11.81, 42.44], [0.94, 11.81, 42.44], [3.83, 11.81, 41.2], [2.04, 11.81, 41.2], [0.05, 9.79, 40.39], [2.93, 0.91, 40.29], [2.93, 10.6, 40.29], [2.06, 11.81, 39.45], [3.81, 11.81, 39.45], [0.9, 11.82, 38.32], [4.97, 11.81, 38.31], [2.92, 9.81, 37.52], [0.02, 0.91, 37.44], [0.02, 10.59, 37.46], [4.97, 11.79, 36.58], [0.89, 11.79, 36.59], [3.78, 11.78, 35.48], [2.07, 11.78, 35.46], [5.77, 9.56, 34.15], [2.94, 0.88, 34.62], [2.94, 10.57, 34.55], [2.02, 11.81, 33.7], [3.8, 11.79, 33.72], [0.67, 11.9, 32.81], [4.99, 12.04, 32.58], [2.92, 1.72, 42.74], [0.03, 4.99, 43.02], [0.02, 2.48, 43.02], [4.93, 3.73, 42.44], [0.94, 3.73, 42.44], [3.83, 3.74, 41.2], [2.04, 3.74, 41.2], [0.05, 1.71, 40.39], [2.93, 4.95, 40.29], [2.93, 2.52, 40.29], [2.06, 3.74, 39.45], [3.81, 3.73, 39.45], [0.9, 3.74, 38.32], [4.97, 3.73, 38.31], [2.92, 1.66, 37.52], [0.03, 4.95, 37.44], [0.02, 2.53, 37.43], [4.95, 3.76, 36.57], [0.9, 3.74, 36.53], [3.79, 3.75, 35.39], [2.06, 3.72, 35.33], [5.72, 1.61, 34.67], [2.92, 4.9, 34.39], [2.99, 2.49, 34.53], [2.12, 3.62, 33.53], [3.94, 3.66, 33.63], [1.07, 3.01, 32.28], [5.15, 3.56, 32.31], [2.92, 5.76, 42.74], [0.03, 9.03, 43.02], [0.02, 6.52, 43.02], [4.93, 7.77, 42.44], [0.94, 7.77, 42.44], [3.83, 7.77, 41.2], [2.04, 7.77, 41.2], [0.05, 5.75, 40.39], [2.93, 8.99, 40.29], [2.93, 6.56, 40.29], [2.06, 7.77, 39.45], [3.81, 7.77, 39.45], [0.9, 7.78, 38.32], [4.97, 7.77, 38.31], [2.93, 5.79, 37.58], [0.01, 8.99, 37.45], [0.03, 6.56, 37.47], [4.97, 7.76, 36.58], [0.89, 7.78, 36.58], [3.78, 7.71, 35.46], [2.07, 7.74, 35.46], [5.86, 5.88, 34.71], [2.95, 8.96, 34.55], [2.9, 6.53, 34.52], [2.01, 7.81, 33.72], [3.84, 7.74, 33.68], [0.91, 7.7, 32.4], [5.09, 7.5, 32.6]], "largest_force_eV_per_A": 0.078}, "notes_on_the_results": {"warnings": ["The slab of Sr₂In₂O₅ carries a field, by which its levels are put 0.67 eV lower at the interface than in its middle. The values are less sure for that.", "Alone, the slab of Sr₂In₂O₅ has states deep in its gap, as a face that isn't fully reconstructed does. Its bare levels, the dipole and the work may therefore be far from a real surface's, and so may the line-up where the crystals hardly bond.", "The joined cell has rearranged, moving an atom of O in Sr₂In₂O₅ by 1.7 Å, and another search could end elsewhere.", "Alone, the slab of Sr₂In₂O₅ has rearranged, moving an atom of In by 3.5 Å. Its bare levels are that slab's, and the work is measured against it.", "The method joins the film to the table's slab again only where under 0.5 J/m² of work is left, so this joined cell is the search's own, and may not be the lowest. A lower one would have a higher work, and could have another line-up and dipole.", "The comparison with measurements had each search's own bare slabs and joined cell, so it doesn't test a work that is found this way."]}, "run_times": ["structure search with the learned potential PET-MAD and D3 (192 atoms): 625 s on 16 vCPUs (AMD EPYC).", "r²SCAN+rVV10 potentials and edges of a bulk crystal in our DFT code (18 atoms): 13 s on 16 vCPUs (AMD EPYC).", "HSE06 band edges of a bulk crystal in our DFT code (18 atoms): 15 s on 60 vCPUs (AMD EPYC).", "r²SCAN+rVV10 relaxation of a slab in our DFT code, 6 runs (84 to 192 atoms): 73 to 3,205 s each on 16 vCPUs (AMD EPYC, Intel Xeon).", "r²SCAN+rVV10 single point of a slab in our DFT code, 2 runs (192 atoms): 319 to 421 s each on 60 vCPUs (Intel Xeon).", "r²SCAN+rVV10 single point of a slab in our DFT code, 3 runs (84 to 108 atoms): 35 to 200 s each on 16 vCPUs (AMD EPYC, Intel Xeon).", "r²SCAN+rVV10 single point of the table's slab in our DFT code (108 atoms): 221 s on 16 vCPUs (Intel Xeon).", "HSE06 band edges of Sr₂In₂O₅, at listed points and over the zone, in our DFT code (18 atoms): 29 s on 16 vCPUs (Intel Xeon)."]}